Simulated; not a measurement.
{"formula": "AgAlSiSe4", "space_group": "I-4", "property": "surface energy and band edges", "of": {"face": "(1 1 2)", "terminations": ["half a plane of Se, with half a plane of Se at 0.09 Å and Se at 0.34 Å beneath it as cut", "half a plane of Se, with half a plane of Se at 0.08 Å and AgAlSi at 2.37 Å beneath it as cut"]}, "method": {"name": "r²SCAN+rVV10 on a slab", "program": "dft"}, "notes": ["The cut isn't flat, but goes round some atoms.", "The cut breaks 4.7 Ag–Se (2.64 Å), 2.8 Al–Se (2.41 Å) and 0.9 Si–Se (2.29 Å) bonds per nm², for the two new faces together.", "The slab's two sides differ, so its energy and stress are their means, and any pair of numbers is in the order of the terminations.", "The slab is bare and stoichiometric. A learned potential (PET-OMat) chose its cut.", "The remaining notes are on the crystal's structure and ground state.", "r²SCAN+rVV10 puts Cu's and Ag's filled d levels too high, so such a compound's gap is typically 0.6 to 1.1 eV too narrow, and can close."], "caution": "Some of these results are doubtful; see the notes after them.", "values": {"mean_surface_energy_J_per_m2": null, "ionisation_energy_eV": null, "electron_affinity_eV": null}, "structure": {"cell": {"a": 5.766, "c": 10.184}, "sites": [["Ag", "2a", 0, 0, 0], ["Al", "2c", 0, 0.5, 0.25], ["Si", "2b", 0, 0, 0.5], ["Se", "8g", 0.2166, 0.2304, 0.6354]], "relaxed_in": "r²SCAN+rVV10", "starting_structure": "a guess, made by putting other elements into a structure that a learned potential had relaxed, and scaling its cell", "slab": {"atoms": 84, "thickness_A": 19.1, "surface_cell": {"a": 8.15, "b": 13.05, "gamma": 90.0}}}, "ground_state": {"method": "r²SCAN+rVV10", "program": "dft", "energy_above_hull_meV_per_atom": 0, "magnetic_order": "none"}, "notes_on_the_results": {"notes": ["As cut, the slab has an electric field inside, from a polar cut or from charge that passes between its sides, and it wasn't relaxed. Another termination of this face needn't have one. Such a field tilts a slab's levels, and makes its energy depend on its thickness. So its figures are unreliable, and none is given as a value."], "on_the_method": {"known_error": "None applies, since it gives no value."}}, "run_times": {"this_property": ["The learned potential PET-OMat, first guess at the structure, which DFT may not use (7 atoms): 10 s on 4 vCPUs (Intel Xeon).", "The learned potential PET-OMat, screening and relaxations of candidate slabs, 4 runs (at most 128 atoms): from 50 s (1 face) to 4.6 min (13 faces) on 16 vCPUs, summing to 7.9 min.", "r²SCAN+rVV10 single point, 24 runs: from 25 s (28 atoms, 16 k-points, cell with vacuum) to 9.3 min (84 atoms, 42 k-points, cell with vacuum) on 16 vCPUs (Intel Xeon), summing to 62 min.", "r²SCAN+rVV10 single point, 6 runs: from 17 s (7 atoms, 96 k-points) to 29 s (14 atoms, 48 k-points) on 4 vCPUs (Intel Xeon), summing to 2.2 min.", "r²SCAN+rVV10 relaxation in a fixed cell, 5 runs (cell with vacuum): from 73 s (42 atoms, 6 k-points, 6 steps) to 15 min (84 atoms, 20 k-points, 13 steps) on 16 vCPUs (Intel Xeon), summing to 28 min.", "r²SCAN+rVV10 single point with band energies, 2 runs (cell with vacuum): 2.5 min (56 atoms, 8 k-points, bands at 22 k-points) and 12 min (84 atoms, 42 k-points, bands at 17 k-points) on 16 vCPUs (Intel Xeon).", "r²SCAN+rVV10 single point with band energies (7 atoms, 4×4×4 k-mesh, bands at 1 k-point): 11 s on 4 vCPUs (Intel Xeon).", "HSE06 single point with band energies (7 atoms, 4×4×4 k-mesh, bands at 4 k-points): 26 s on 16 vCPUs (AMD EPYC).", "HSE06 single point, 2 runs (6 k-points, cell with vacuum): 4.7 min (42 atoms) and 12 min (56 atoms) on 16 vCPUs (Intel Xeon).", "Together these used 35 vCPU-hours.", "These runs were for 6 cuts of its faces together."]}}